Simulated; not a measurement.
{"film": "amorphous Ga–Zn oxide (Ga:Zn = 2:1)", "defect": "an added H₂ molecule", "series": "H₂ molecules in amorphous Ga–Zn oxide (Ga:Zn = 2:1), from site to site", "method": "Plane-wave PAW DFT in our DFT code, at the one k-point (¼, ¼, ¼) and at the film's own fixed lattice. r²SCAN found the structures, with the middle of a smooth cutoff at 330 eV in the searches and then at 540 eV. HSE06, DD-PBE0 and HISS are single points at those structures, at 510 eV. DD-PBE0 has 1/ε∞ = 0.313 of exact exchange, by the film's calculated ε∞, and HISS is a double range-separated hybrid. An even number of electrons was relaxed without spin, and then tested for a lower magnetic state in r²SCAN, but in the hybrids only at saddles with a narrow gap. \"HSE06, relaxed\" is no single point, but has each structure converged again in HSE06. At each charge DFT relaxed starting structures about the site, and for a full shell that stayed there a learned potential proposed more. The lowest form at the site was taken, which needn't be the lowest in the cell. Where hops were searched, it then settled, step by step, into any lower minimum that it reaches with its electrons kept, either over less than 0.2 eV or, if that minimum is no hop away, by a way no higher than its lowest hop. Values are for the settled form unless they say otherwise. Only intact H₂ was searched, and a split pair may lie lower. Its turning is treated as a harmonic vibration, which is crude in a wide void. A hop moves an O or H by over 1.5 Å to another site, or changes what an H is bonded to. It keeps any trapped electrons at every minimum and saddle on its way, and in r²SCAN has a barrier back of at least 0.15 eV. Its barrier is r²SCAN's highest saddle over the start, with no zero-point energy or correction for images. Where it has several, those within 0.1 eV of that one were tested too, and some lower ones, as where its prefactor is large. Its rate adds the waiting time over any of them that lengthens the wait by a quarter or more in some method. An untested one may still be the slowest. A rate is along that one way, and counts no time in any minimum but the start. A hop's end may fall further. A single hop may be undone, so these aren't the activation energies of diffusion. Climbing-image nudged elastic bands (NEBs) ran towards the likeliest neighbouring minima. A saddle was sought at each hump, and any that converged was relaxed down both sides, until saddles, or NEBs with no hump, joined the two ends, or a few rounds had run. The lowest hops found are given, with each sort of end in turn. Rates are from harmonic transition-state theory with quantum modes and no thermal expansion, times Skodje and Truhlar's tunnelling factor for a parabolic barrier. A prefactor is one saddle's rate divided by exp(−barrier/kT), so it includes the zero-point energy, which the barrier leaves out. Every method's rate has r²SCAN's prefactor, in which any other mode within 15 cm⁻¹ of zero counts as 15. The modes are the whole cell's, at the lower cutoff. Structures and charges are r²SCAN's. In, Ga and Zn count as bonded to O within 2.65, 2.35 and 2.5 Å, and to H within 2.45, 2.2 and 2.25. A bond to O is broken or made if it passes that by 0.15 Å on both sides. Coordinates are in Å from the O, the vacant site, the H or the middle of two H.", "film's_making": "The film is modelled by 8 cubic, periodic and stoichiometric cells of 168 atoms, with no surface and no hydrogen of their own. A learned potential cooled each from a melt, at 10 K/ps from 1,900 to 700 K, at no pressure. r²SCAN relaxed the cells to zero pressure, though a cube keeps a shear stress of about 1 GPa, and aged them: it put a vacancy (neutral, and +2) or a proton at each O, or a hydride beside each metal atom, relaxed, undid that and relaxed again, and kept any form that was over 0.04 eV lower with no O–O or metal–metal bond. A wider search can still find lower ones. A sputtered or ALD film isn't made so, and its structure may differ.", "known_errors": "At 34 sites r²SCAN's search was repeated with twice the effort and another seed. Of their 50 lowest barriers, 37 stayed within 0.05 eV. The rest moved by a median of 24%, and three several-fold, mostly as the defect began in another form. At the full cutoff and with opposite finite differences, 12 hops' r²SCAN prefactors moved by 0.08 of a decade (root mean square; 20%), but the harmonic approximation itself wasn't tested. Converged again in cells eight times as large, in r²SCAN at the lower cutoff, 61 barriers moved by 0.10 eV (root mean square; 12% of their mean), and most where the defect rearranges the film widely. Nine more had saddles whose filled level lay over r²SCAN's conduction edge or within 0.3 eV of it, and at least four of those ionised. Even with their electrons kept at the defect, the nine fell by 25% on average (17% in HSE06 at those structures), and two by over 75%. At the same structures, 31 r²SCAN barriers differed in VASP by 0.05 eV (root mean square; 6%). Against the RPA at the same structures, 36 barriers of defects with H were on average 12% lower in r²SCAN, and 7 to 8% in HSE06 and DD-PBE0, while HISS's scattered by 12%. For 24 of bare vacancies, the root mean square difference was 5% in HSE06 and DD-PBE0, 10% in r²SCAN and 14% in HISS.", "lab_check": "We found no measured barrier or rate that is known to be this defect's, so these values are unchecked. Models of films' anneals and transistors' drift that were built on like calculations have missed their tests against measurements.", "cell": {"atoms": "Ga48 Zn24 O96", "side_Å": 12.8, "film's_density_g/cm³": 5.08}, "site": "cell 4, site 164, an O that was chosen beside its cell's widest void", "charges": [{"charge": "0", "start": {"hydrogen_is": "H₂", "hydrogen": [{"nearest_O_Å": 2.551, "other_H_Å": 0.746, "Bader_charge_e": -0.04}, {"nearest_O_Å": 2.276, "other_H_Å": 0.746, "Bader_charge_e": 0.03}]}, "search": "66 relaxations at neighbouring places, 50 NEBs and 57 saddles", "hops": [{"hop": "from H₂ to one H on metal and a hydroxyl", "saddles_on_the_way": 2, "H_moves_Å": [2.89, 1.48], "film's_change": {"furthest_move": "Zn by 1.12 Å", "move_over_0.5_Å": "2 Zn and 1 O", "bonds_broken": "1 Zn–O", "bonds_made": "1 Zn–O"}, "saddle": {"its_unstable_mode_moves_most": "H", "hydrogen": [{"nearest_O_Å": 2.249, "its_metals": "Zn at 1.75 Å (3 O)", "other_H_Å": 0.951, "Bader_charge_e": -0.37}, {"nearest_O_Å": 1.308, "next_O_Å": 2.66, "between_those_O_Å": 2.84, "nearest_O's_metals": "Ga at 1.88 Å (4 O), Zn at 2.01 Å (4 O), Zn at 2.06 Å (4 O)", "its_metals": "Zn at 2.19 Å (3 O)", "other_H_Å": 0.951, "Bader_charge_e": 0.38}], "atoms_within_3.5_Å_of_the_moving_H_xyz": "H 0.00 0.00 0.00; H 0.16 -0.93 -0.06; O -0.34 1.26 -0.13; Zn -0.81 -1.64 1.21; Zn -2.13 0.56 -0.73; Zn 0.61 1.68 -1.90; O -1.32 -0.31 -2.29; Ga -0.54 2.30 1.43; O -2.59 -0.89 0.66; O 0.71 -1.36 2.41; O 2.47 0.30 -2.22; O 2.79 -1.93 -0.30; O 0.46 1.82 2.85; Ga -1.09 -2.11 -2.46; Ga 1.23 0.26 3.24", "imaginary_wavenumber_cm⁻¹": 708}, "end": {"hydrogen_is": "one H on metal and a hydroxyl", "hydrogen": [{"nearest_O_Å": 2.608, "its_metals": "Zn at 1.60 Å (3 O)", "other_H_Å": 1.72, "Bader_charge_e": -0.43}, {"nearest_O_Å": 0.985, "next_O_Å": 2.86, "between_those_O_Å": 2.9, "nearest_O's_metals": "Ga at 1.94 Å (4 O), Zn at 2.08 Å (4 O), Zn at 2.27 Å (5 O)", "other_H_Å": 1.72, "Bader_charge_e": 0.58}]}, "end_over_the_start_eV": {"r²SCAN": 0.19, "HSE06": 0.15, "DD-PBE0": 0.17, "HISS": 0.25, "HSE06, relaxed": 0.15}, "barrier_eV": {"r²SCAN": 0.45, "HSE06": 0.46, "DD-PBE0": 0.5, "HISS": 0.59, "HSE06, relaxed": 0.46}, "barrier's_range_across_methods": {"eV": 0.13, "percent_of_their_mean": 27}, "zero-point_change_eV": -0.03, "rates": {"100 °C": {"prefactor_THz": 11.0, "log10_of_the_rate_per_second": {"r²SCAN": 6.9, "HSE06": 6.8, "DD-PBE0": 6.3, "HISS": 5.1, "HSE06, relaxed": 6.8}, "range_in_decades": 1.8, "H's_rate_over_D's": 2.2}, "250 °C": {"prefactor_THz": 5.6, "log10_of_the_rate_per_second": {"r²SCAN": 8.4, "HSE06": 8.3, "DD-PBE0": 7.9, "HISS": 7.1, "HSE06, relaxed": 8.3}, "range_in_decades": 1.3, "H's_rate_over_D's": 2.1}, "400 °C": {"prefactor_THz": 3.7, "log10_of_the_rate_per_second": {"r²SCAN": 9.2, "HSE06": 9.1, "DD-PBE0": 8.8, "HISS": 8.2, "HSE06, relaxed": 9.1}, "range_in_decades": 1.0, "H's_rate_over_D's": 2.0}}}, {"hop": "from H₂ to one H on metal and a hydroxyl", "saddles_on_the_way": 2, "H_moves_Å": [2.19, 2.48], "film's_change": {"furthest_move": "Zn by 1.18 Å", "move_over_0.5_Å": "1 Zn and 1 O", "bonds_broken": "1 Zn–O"}, "saddle": {"its_unstable_mode_moves_most": "H", "hydrogen": [{"nearest_O_Å": 1.281, "next_O_Å": 2.77, "between_those_O_Å": 3.3, "nearest_O's_metals": "Ga at 1.90 Å (4 O), Zn at 1.97 Å (4 O), Zn at 2.01 Å (4 O)", "other_H_Å": 0.978, "Bader_charge_e": 0.4}, {"nearest_O_Å": 2.245, "its_metals": "Zn at 1.76 Å (3 O)", "other_H_Å": 0.978, "Bader_charge_e": -0.39}], "atoms_within_3.5_Å_of_the_moving_H_xyz": "H 0.00 0.00 0.00; H -0.97 0.09 0.05; O 1.22 -0.39 0.01; Zn 0.97 -0.89 1.90; Zn 0.66 -1.78 -1.33; Zn -2.06 -0.17 1.41; Ga 2.42 0.81 -0.86; O -0.62 0.13 2.70; O 1.25 1.51 -2.04; O -0.74 -1.20 -2.56; O -0.18 -3.08 -0.10; Ga -2.43 -0.66 -2.15; O -1.80 2.83 0.25; O -2.96 -1.67 -0.74", "imaginary_wavenumber_cm⁻¹": 775}, "end": {"hydrogen_is": "one H on metal and a hydroxyl", "hydrogen": [{"nearest_O_Å": 0.995, "next_O_Å": 2.51, "between_those_O_Å": 2.74, "nearest_O's_metals": "Ga at 1.96 Å (4 O), Zn at 2.05 Å (4 O), Zn at 2.11 Å (4 O)", "other_H_Å": 1.587, "Bader_charge_e": 0.59}, {"nearest_O_Å": 2.456, "its_metals": "Zn at 1.61 Å (3 O)", "other_H_Å": 1.587, "Bader_charge_e": -0.46}]}, "end_over_the_start_eV": {"r²SCAN": 0.35, "HSE06": 0.28, "DD-PBE0": 0.27, "HISS": 0.3, "HSE06, relaxed": 0.28}, "barrier_eV": {"r²SCAN": 0.57, "HSE06": 0.58, "DD-PBE0": 0.61, "HISS": 0.67, "HSE06, relaxed": 0.58}, "barrier's_range_across_methods": {"eV": 0.1, "percent_of_their_mean": 17}, "zero-point_change_eV": -0.03, "rates": {"100 °C": {"prefactor_THz": 6.4, "log10_of_the_rate_per_second": {"r²SCAN": 5.1, "HSE06": 4.9, "DD-PBE0": 4.6, "HISS": 3.7, "HSE06, relaxed": 5.0}, "range_in_decades": 1.4, "H's_rate_over_D's": 2.7}, "250 °C": {"prefactor_THz": 3.1, "log10_of_the_rate_per_second": {"r²SCAN": 7.0, "HSE06": 6.9, "DD-PBE0": 6.6, "HISS": 6.0, "HSE06, relaxed": 6.9}, "range_in_decades": 1.0, "H's_rate_over_D's": 2.3}, "400 °C": {"prefactor_THz": 2.0, "log10_of_the_rate_per_second": {"r²SCAN": 8.0, "HSE06": 7.9, "DD-PBE0": 7.7, "HISS": 7.3, "HSE06, relaxed": 8.0}, "range_in_decades": 0.8, "H's_rate_over_D's": 2.1}}}, {"hop": "H₂ moves to another place", "saddles_on_the_way": 1, "H_moves_Å": [3.06, 3.18], "film's_change": {"furthest_move": "O by 0.18 Å"}, "saddle": {"its_unstable_mode_moves_most": "H", "hydrogen": [{"nearest_O_Å": 1.921, "other_H_Å": 0.746, "Bader_charge_e": 0.07}, {"nearest_O_Å": 2.118, "other_H_Å": 0.746, "Bader_charge_e": -0.09}], "atoms_within_3.5_Å_of_the_moving_H_xyz": "H 0.00 0.00 0.00; H -0.60 -0.04 0.45; O 0.71 0.84 -1.57; Ga -0.22 -0.48 -2.48; O -1.13 -1.76 -1.54; O -1.05 0.81 2.33; Zn -1.70 -2.06 0.27; Ga 0.15 -0.60 2.63; O -0.43 -2.11 1.78; O 2.41 -1.42 -0.86; Zn -0.60 2.53 1.44; Zn 2.66 0.57 -1.32; Ga 0.37 2.63 -1.57; O 1.94 -0.18 2.41; O 1.28 2.70 1.15; O -1.01 3.17 -0.47; Zn 2.59 1.49 1.67", "imaginary_wavenumber_cm⁻¹": 178}, "end": {"hydrogen_is": "H₂", "hydrogen": [{"nearest_O_Å": 2.261, "other_H_Å": 0.744, "Bader_charge_e": -0.01}, {"nearest_O_Å": 2.099, "other_H_Å": 0.744, "Bader_charge_e": 0.01}]}, "end_over_the_start_eV": {"r²SCAN": 0.44, "HSE06": 0.43, "DD-PBE0": 0.42, "HISS": 0.42, "HSE06, relaxed": 0.43}, "barrier_eV": {"r²SCAN": 0.61, "HSE06": 0.64, "DD-PBE0": 0.65, "HISS": 0.67, "HSE06, relaxed": 0.64}, "barrier's_range_across_methods": {"eV": 0.06, "percent_of_their_mean": 10}, "zero-point_change_eV": 0.0, "rates": {"100 °C": {"prefactor_THz": 4.8, "log10_of_the_rate_per_second": {"r²SCAN": 4.5, "HSE06": 4.1, "DD-PBE0": 4.0, "HISS": 3.6, "HSE06, relaxed": 4.1}, "range_in_decades": 0.9, "H's_rate_over_D's": 1.2}, "250 °C": {"prefactor_THz": 5.0, "log10_of_the_rate_per_second": {"r²SCAN": 6.8, "HSE06": 6.6, "DD-PBE0": 6.5, "HISS": 6.2, "HSE06, relaxed": 6.6}, "range_in_decades": 0.6, "H's_rate_over_D's": 1.3}, "400 °C": {"prefactor_THz": 5.1, "log10_of_the_rate_per_second": {"r²SCAN": 8.2, "HSE06": 8.0, "DD-PBE0": 7.9, "HISS": 7.7, "HSE06, relaxed": 8.0}, "range_in_decades": 0.5, "H's_rate_over_D's": 1.3}}}], "notes": ["It also shifts to and from a neighbouring place, over less than 0.2 eV and with too low a barrier back to count as a hop."]}], "note_on_the_runs": "A run of rough relaxations has up to four, with the time of all and the steps of the longest.", "run_times": ["rough r²SCAN relaxations of a search, in our DFT code, 18 runs (170 atoms): 151 to 1,901 s each on 4 vCPUs (AMD EPYC, Intel Xeon).", "rough r²SCAN bands, with their saddles and descents, in our DFT code, 28 runs (170 atoms): 264 to 6,367 s each on 4 vCPUs (AMD EPYC, Intel Xeon).", "rough r²SCAN bands, with their saddles and descents, in our DFT code, 12 runs (170 atoms): 669 to 3,685 s each on 8 vCPUs (AMD EPYC, AMD EPYC 9755, Intel Xeon).", "rough r²SCAN bands, with their saddles and descents, in our DFT code, 10 runs (170 atoms): 16 to 88 s each on one H100.", "r²SCAN saddle search and single point, in our DFT code, 3 runs (170 atoms): 13 to 24 s each on one H100.", "single points in HSE06, DD-PBE0, HISS, with the search for lower states, in our DFT code, 6 runs (170 atoms): 36 to 50 s each on one H100.", "HSE06 saddle search and single point, in our DFT code, 3 runs (170 atoms): 24 to 33 s each on one H100.", "r²SCAN relaxation and single point, in our DFT code, 3 runs (170 atoms): 12 to 16 s each on one H100.", "HSE06 relaxation and single point, in our DFT code, 3 runs (170 atoms): 24 to 26 s each on one H100.", "the whole cell's rough r²SCAN force constants, by finite differences, in our DFT code, 4 runs (170 atoms): 161 to 190 s each on one H100."]}